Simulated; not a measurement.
{"step": "CF3CHO* → CF3CO* + H*", "face": "Ir(111)", "method": "r²SCAN+rVV10 single points in two plane-wave PAW programs, our DFT code and VASP 6.6.1 (at 600 eV, mostly on its GW or hard potentials, with real-space projectors and from a rough start in RPBE), on a saddle and the minima on its two sides, as rev-vdW-DF2 made them from a learned potential's path. They share the slab of 96 atoms, the k-mesh and the smearing. Both values are without spin, so that they can be compared. rev-vdW-DF2 found no moment at the saddle, though r²SCAN may have a lower, magnetic state. The minima needn't be the lowest states of the reactants and products, and a star marks what is adsorbed. This tests the programs, and says nothing of the functional's own error.", "bonded": {"before": "O to 1 Ir; C to 1 Ir", "top": "O to 1 Ir; C to 1 Ir", "after": "O to 1 Ir; C to 1 Ir; H to 1 Ir"}, "top_above_the_minimum_before_it_eV": {"our DFT code": 0.152, "VASP": 0.152, "difference": "0.000 eV, 0.0% of their mean size"}, "top_above_the_minimum_after_it_eV": {"our DFT code": 0.745, "VASP": 0.74, "difference": "0.005 eV, 0.7% of their mean size"}, "run_times": ["r²SCAN+rVV10 single point on a slab in our DFT code, with a search for lower electronic states, 3 runs (103 atoms): 273 to 353 s each on 16 vCPUs (AMD EPYC, Intel Xeon)."]}